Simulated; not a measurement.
{"material": "Cmce Ga(100) on P6₃mc MgTe(10-10)", "family": "metals on semiconductors and insulators", "design": {"substrate": "MgTe", "film": "Ga", "fit": 1}, "method": "One abrupt interface between two stoichiometric slabs in vacuum, at 0 K, with the film strained to the substrate. Indices are on the axes of each space group's standard setting. Each crystal was relaxed beforehand in r²SCAN+rVV10 in VASP. The learned potential PET-MAD ranked its faces and endings, and with D3 chose the arrangement, and but for magnetic metals and some other magnets set the film's thinning and inner displacements and each slab's far face, which DFT holds as they are. r²SCAN+rVV10 in our DFT code (PAW, 480 eV, dipole correction) relaxed up to 6 Å on each side of the interface, and the same atoms of each slab alone, for up to three pairs of endings. The values are those of the pair with the highest work of separation less the cost of its two cuts, which is the potential's less what the bare slabs gain in DFT. Band edges are those of the unstrained bulk crystals in HSE06, plus any spin–orbit shift from r²SCAN in VASP, lined up by the atoms' potentials in each slab's middle, and followed to the interface along any field there.", "check_against_measurements": {"summary": "The barriers were compared with published measurements on 249 pairs, whatever face was measured and with a pair's two barriers related by its measured gap, and were 0.45 eV off for electrons and 0.53 for holes (root mean square), with the largest misses on wide gaps. Their differences between two substrates under one metal beat predicting none, though for electrons only narrowly without the gaps of over 5 eV, but those between two metals on one substrate didn't: they were 0.44 eV off against 0.38, though 70% of those measured at 0.2 eV or more had the right sign. The works were compared with those of 62 pairs, mostly from liquid drops on ceramics or glass and then raised by 28% (the median by which the solid metals' calculated surface energies exceed their liquids' measured surface tensions), and were 0.76 J/m² too high on average, most of all on nitrides, SiC and diamond, and their differences were worse than predicting none (1.04 against 0.54 J/m²). The dipole is unchecked. Where two metals' barriers were calculated to differ by 0.65 eV or more, the measured difference was typically a third of that, so a ranking of metals is the calculation's, and may not hold in real contacts. The 25 electron barriers that were calculated at 0.6 eV or less, with 1.5 eV or more for holes, were 0.5 eV too low on average. About a fifth of the library was added after this comparison: most of its magnets, ordered alloys and semimetals, every crystal of over 24 atoms, and those with Pr, Nd or a noble gas. Eleven electron barriers with those metals, seven of them Cr's, were then 0.77 eV off, or 0.43 without Cr on BN, which was 2.2 eV too low. Three more were stopped unfinished.", "properties": {"electron barrier": {"bar": "missed, with an error in a change of substrate of 0.63 eV, against a bar of 0.40 and 1.31 for predicting no change", "least_change_taken_as_resolved": "0.65 eV"}, "hole barrier": {"bar": "missed, with an error in a change of substrate of 0.80 eV, against a bar of 0.40 and 1.71 for predicting no change", "least_change_taken_as_resolved": "0.8 eV"}}, "failed": {"a barrier's change between two metals on one substrate": "an error of 0.44 eV, against a bar of 0.40 and 0.38 for predicting no change", "work of separation": "an error in a change of 1.04 J/m², against a bar of 0.45 and 0.54 for predicting no change"}}, "known_limit": "Against measurements of liquid metals on crystals with a gap, this method's works of separation did worse than predicting no change. They are those of ideal, clean faces, and can be many times the measured ones, above all on diamond, SiC and nitrides.", "warnings": ["Nothing tests how far the two crystals would react in time, or whether this interface could be grown. Other faces, endings or oxygen contents can give very different values."], "substrate": {"formula": "MgTe", "space_group": "P6_3mc", "lattice_lengths_A": [4.554, 4.554, 7.436], "face": "(10-10)", "cells_in_the_ending": 1, "outer_planes_before_relaxing": "MgTe, MgTe at 1.3 Å", "on_the_relaxed_bare_face": "each element's outermost atom lies at a depth of 0.0 Å for Te and 0.9 Å for Mg", "hse06_gap_eV": 3.11, "r2scan_rvv10_gap_without_spin_orbit_coupling_eV": 3.15, "spin_orbit_coupling_included": true, "bare_ionisation_energy_eV": 6.28, "bare_electron_affinity_eV": 3.16}, "film": {"formula": "Ga", "space_group": "Cmce", "lattice_lengths_A": [4.465, 7.564, 4.483], "face": "(100)", "cells_in_the_ending": 1, "outer_planes_before_relaxing": "Ga₄, Ga₄ at 2.2 Å", "note": "The lattice lengths are the unstrained crystal's, and the bare levels the strained film's.", "bare_work_function_eV": 4.41}, "fit": "1 cell of Ga(100) on 1 of MgTe(10-10), with [001] along [1-210], in 33.9 Å² and 44 atoms; the film is strained by +1.6% and −1.7% in the plane and +0.3% along its normal", "values": {"electron_barrier_eV": 1.49, "hole_barrier_eV": 1.63, "work_of_separation_J_per_m2": 0.59, "shortest_distance_across_A": 2.76, "interface_dipole_eV": -0.24}, "standard_errors": {}, "definitions": {"electron_barrier_eV": "The substrate's conduction edge less the Fermi level.", "hole_barrier_eV": "The Fermi level less the substrate's valence edge.", "work_of_separation_J_per_m2": "The energy to part the interface into two relaxed slabs, with the film still strained.", "shortest_distance_across_A": "The shortest distance between an atom of the substrate and one of the film.", "interface_dipole_eV": "How far joining raises the film's levels against the substrate's, from where a common vacuum level puts them."}, "search": ["the learned potential PET-MAD, with D3's dispersion, relaxed 32 placings, and has a work of separation of 0.64 J/m² for this one", "MgTe ends, before relaxing and in one cell of its face, in MgTe, MgTe at 1.3 Å", "Ga ends, before relaxing and in one cell of its face, in Ga₄, Ga₄ at 2.2 Å"], "other_endings": [], "bonding": "shortest distance across 2.76 Å (Ga–Mg, the film's atom first); contacts within 1.17 times their covalent radii and 0.7 Å of both atoms' shortest: Ga–Mg 3.0 per nm² at 2.76 Å, Ga–Te 3.0 per nm² at 2.84 Å", "structure": {"cell_A": [[4.554, 0.0, 0.0], [0.0, 7.436, 0.0], [0.0, 0.0, 44.8]], "symbols": "Mg Te Mg Te Mg Te Mg Te Mg Te Mg Te Mg Te Mg Te Mg Te Mg Te Ga Ga Ga Ga Ga Ga Ga Ga Ga Ga Ga Ga Ga Ga Ga Ga Ga Ga Ga Ga Ga Ga Ga Ga", "substrate_atoms": 20, "positions_from_the_learned_potential_A": [[0.0, 6.94, 7.73], [4.55, 4.42, 6.87], [2.28, 3.75, 8.3], [2.28, 0.88, 8.43], [2.28, 7.42, 11.09], [2.28, 4.64, 11.0], [0.0, 3.74, 12.34], [0.0, 0.95, 12.34], [4.55, 0.02, 14.97], [4.55, 4.66, 14.97], [2.28, 3.74, 16.29], [2.28, 0.95, 16.29], [2.28, 0.02, 18.92], [2.28, 4.66, 18.92], [4.55, 3.75, 20.25], [0.0, 0.96, 20.22], [4.52, 7.43, 22.82], [0.0, 4.65, 22.89], [2.29, 3.77, 24.31], [2.24, 0.98, 24.1], [2.3, 1.32, 37.93], [2.82, 3.82, 37.92], [0.02, 0.1, 37.92], [0.54, 5.04, 37.92], [2.08, 5.15, 35.67], [3.04, 0.0, 35.66], [4.36, 3.72, 35.66], [0.77, 1.43, 35.67], [2.17, 1.4, 33.45], [2.95, 3.76, 33.44], [4.45, 0.03, 33.44], [0.68, 5.12, 33.44], [2.19, 5.1, 31.22], [2.87, 0.03, 31.24], [4.47, 3.75, 31.22], [0.66, 1.42, 31.29], [2.21, 1.41, 28.89], [3.02, 3.74, 28.97], [4.48, 7.43, 29.23], [0.71, 5.11, 28.98], [2.17, 5.04, 26.77], [2.73, 7.42, 26.65], [4.46, 3.81, 26.68], [0.31, 1.34, 26.99]], "relaxed_positions_A": [[0.0, 6.94, 7.73], [4.55, 4.42, 6.87], [2.28, 3.75, 8.3], [2.28, 0.88, 8.43], [2.28, 7.42, 11.09], [2.28, 4.64, 11.0], [0.0, 3.74, 12.34], [0.0, 0.95, 12.34], [4.55, 0.02, 14.97], [4.55, 4.66, 14.97], [2.28, 3.74, 16.29], [2.28, 0.95, 16.29], [2.28, 0.02, 18.92], [2.28, 4.66, 18.92], [4.55, 3.75, 20.25], [-0.0, 0.95, 20.25], [4.46, 7.45, 22.87], [-0.04, 4.67, 22.88], [2.24, 3.81, 24.32], [2.16, 1.0, 24.19], [2.3, 1.31, 37.87], [2.82, 3.82, 37.87], [0.02, 0.1, 37.86], [0.54, 5.03, 37.87], [2.08, 5.15, 35.61], [3.04, -0.0, 35.6], [4.36, 3.71, 35.6], [0.76, 1.43, 35.61], [2.17, 1.4, 33.39], [2.95, 3.75, 33.39], [4.44, 0.03, 33.38], [0.67, 5.11, 33.39], [2.17, 5.1, 31.2], [2.92, 0.02, 31.2], [4.45, 3.75, 31.21], [0.67, 1.42, 31.23], [2.14, 1.4, 28.92], [3.05, 3.7, 28.99], [4.45, 7.39, 29.15], [0.74, 5.06, 28.98], [2.19, 5.03, 26.8], [2.92, 7.36, 26.71], [4.5, 3.81, 26.65], [0.42, 1.34, 26.91]], "largest_force_eV_per_A": 0.047}, "run_times": ["structure search with the learned potential PET-MAD and D3 (44 atoms): 121 s on 16 vCPUs (AMD EPYC).", "r²SCAN+rVV10 potentials and edges of a bulk crystal in our DFT code (4 atoms): 13 s on 16 vCPUs (AMD EPYC).", "HSE06 band edges of a bulk crystal in our DFT code (4 atoms): 11 s on 16 vCPUs (AMD EPYC).", "r²SCAN+rVV10 relaxation of a slab in our DFT code, 3 runs (20 to 44 atoms): 17 to 111 s each on 16 vCPUs (AMD EPYC, Intel Xeon).", "r²SCAN+rVV10 single point of a slab in our DFT code, 3 runs (20 to 44 atoms): 20 to 69 s each on 16 vCPUs (AMD EPYC, Intel Xeon)."]}